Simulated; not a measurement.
{"formula": "CeCmPo6", "space_group": "Amm2", "property": "magnetic ground state among collinear orders", "method": {"name": "r²SCAN+rVV10", "program": "dft", "known_error": "On compounds of Ce, Yb and the actinides in our tests, it told rightly whether a magnet has a net moment or is an antiferromagnet in 29 of 41, and gave moments to 30 of 43 that have no magnetic order."}, "notes": ["The moments are spins alone, and a site's is that within a sphere whose radius is about 0.4 of its atom's shortest bond.", "The values with spin–orbit coupling rest on a further run, with no atom moved and the spins started along c. All the others leave it out. A small change in Ce's spin doesn't show that the coupling matters little.", "One compound that might be among its lowest competing phases, Ce₁₀Po₁₉ (structure by analogy, space group P4_2/n, with 58 atoms in its primitive cell), went uncalculated, so the energy above the hull may be too low.", "Nearly all the compounds of Cm and Po from which the hull is built are copies of like elements' compounds, so a missing competing phase is likelier than usual.", "r²SCAN leaves the 4f electron of trivalent Ce at the Fermi level, which can make an insulator a metal. A partly filled 4f shell has several states in r²SCAN, and a calculation can end in one that is up to 0.1 eV per atom above the lowest.", "r²SCAN+rVV10 can give a metal moments that are too large, or that the real one lacks, and can choose the wrong order.", "The moment on Ce is the spin alone, without the orbital moment, which opposes the spin and is usually larger."], "caution": "Some of these results are doubtful; see the notes after them.", "structure": {"cell": {"a": 4.534, "b": 4.535, "c": 26.67}, "sites": [["Ce", "2a", 0, 0, 0], ["Cm", "2b", 0.5, 0, 0.3396], ["Po", "2a", 0, 0, 0.2423], ["Po", "2a", 0, 0, 0.5982], ["Po", "2a", 0, 0, 0.8743], ["Po", "2b", 0.5, 0, 0.0984], ["Po", "2b", 0.5, 0, 0.4644], ["Po", "2b", 0.5, 0, 0.7426]], "relaxed_in": "r²SCAN+rVV10", "starting_structure": "a guess, made by putting other elements into another crystal's structure, with its cell estimated from like compounds, by learned potentials and a fit to DFT's volumes"}, "values": {"magnetic_order": "antiferromagnetic", "kind_of_order_is_decided_in_this_method": true, "net_moment_μB_per_formula_unit": 0.0, "site_moments_μB": {"Ce": [0.97, -0.97], "Cm": [6.92, -6.92]}, "with_spin_orbit": {"sizes_of_spin_moments_μB": {"Ce": 1.0, "Cm": 6.77}}, "without_it_on_the_same_k_points": {"sizes_of_spin_moments_μB": {"Ce": 0.96, "Cm": 6.92}}, "list_of_orders": [{"order": "the ground state's order (spins opposed in all of the Cm–Cm pairs at 4.54 Å, half of the Ce–Cm pairs at 5.35 Å and half at 9.31 Å)", "energy_meV_per_magnetic_atom": -48}, {"order": "parallel spins", "energy_meV_per_magnetic_atom": 0}, {"order": "spins opposed in half of the Cm–Cm pairs at 4.54 Å, half of the Ce–Cm pairs at 5.35 Å and none at 9.31 Å", "energy_meV_per_magnetic_atom": 0.1}, {"order": "Ce opposed to Cm (spins opposed in none of the Cm–Cm pairs at 4.54 Å, all of the Ce–Cm pairs at 5.35 Å and all at 9.31 Å)", "energy_meV_per_magnetic_atom": 1.4}]}, "ground_state": {"method": "r²SCAN+rVV10", "program": "dft", "energy_above_hull_meV_per_atom": 0}, "notes_on_the_results": {"notes": ["By their coarse meshes of k-points, the list's energies can be several meV off.", "Cm spins are opposed in all of the Cm–Cm pairs at 4.53 Å and in none at 6.41 Å. Ce spins are opposed in all of the Ce–Ce pairs at 4.53 Å and in none at 6.41 Å. The spins form alternating (111) layers, 3.2 Å apart.", "This is the lowest state found from seven collinear starts. The list's distances and energies, per Ce or Cm atom, are from rougher runs with fewer k-points, on the structure relaxed from parallel spins. With the two compared states relaxed and with the full k-points, this state lies 13.8 meV per Ce or Cm atom below the state that parallel spins led to. The list leaves out further states, from +0.2 up."]}}